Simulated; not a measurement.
{"material": "P-4m2 CdZnTe₂(100) [zincblende (110)] on P6/mmm Li₃N(10-10)", "family": "junctions of semiconductors and insulators", "design": {"substrate": "Li3N", "film": "CdZnTe2", "fit": 1}, "method": "One abrupt interface between two stoichiometric slabs in vacuum, at 0 K, with the film strained to the substrate. Indices are on the axes of each space group's standard setting. Each crystal was relaxed beforehand in r²SCAN+rVV10 in VASP. The learned potential PET-MAD ranked its faces and endings, and with D3 chose the arrangement, and but for magnetic metals and some other magnets set the film's thinning and inner displacements and each slab's far face, which DFT holds as they are. r²SCAN+rVV10 in our DFT code (PAW, 480 eV, dipole correction) relaxed up to 6 Å on each side of the interface, and the same atoms of each slab alone, for up to three pairs of endings. The values are those of the pair with the highest work of separation less the cost of its two cuts, which is the potential's less what the bare slabs gain in DFT. Band edges are those of the unstrained bulk crystals in HSE06, plus any spin–orbit shift from r²SCAN in VASP, lined up by the atoms' potentials in each slab's middle, and followed to the interface along any field there.", "check_against_measurements": {"summary": "The valence offsets were compared with published measurements on 103 pairs, whatever face was measured, and the conduction offsets on 40, many of them derived from measured gaps. They were 0.91 and 0.93 eV off (root mean square). Half of the valence offsets were within 0.38 eV, but 19 missed by over 1 eV, and the worst by 3.9 eV. Sorted afterwards, those with a face that is said to be made neutral by a partly filled plane, or with a warning of a field, did no better than predicting no change, and those with a gap of over 6 eV were about 1.2 eV off. The work and the dipole are unchecked. About a fifth of the library was added after this comparison: most of its magnets, ordered alloys and semimetals, every crystal of over 24 atoms, and those with Pr, Nd or a noble gas.", "properties": {"valence offset": {"bar": "missed, with a mean error in a change of 0.92 eV, against a bar of 0.35 and 1.76 for predicting no change", "least_change_taken_as_resolved": "0.95 eV"}, "conduction offset": {"bar": "missed, with a mean error in a change of 0.70 eV, against a bar of 0.35 and 1.42 for predicting no change", "least_change_taken_as_resolved": "0.95 eV"}}}, "warnings": ["Under this face, CdZnTe₂'s ordered cell has planes with unlike shares of Cd and Zn, where a random alloy's are alike. So its bare levels and the values belong to this ordering and ending, and needn't be the alloy's.", "CdZnTe₂ is a small ordered cell, which stands for a crystal whose mixed atoms are usually disordered. Its gap and band edges may differ from a random one's by a few tenths of an eV.", "Nothing tests how far the two crystals would react in time, or whether this interface could be grown. Other faces, endings or oxygen contents can give very different values."], "caution": "Some of these results are doubtful; see the notes after them.", "substrate": {"formula": "Li3N", "space_group": "P6/mmm", "lattice_lengths_A": [3.611, 3.611, 3.853], "face": "(10-10)", "cells_in_the_ending": 1, "outer_planes_before_relaxing": "Li, LiN at 1.0 Å, Li at 2.1 Å", "on_the_relaxed_bare_face": "each element's outermost atom lies at a depth of 0.0 Å for Li and 1.1 Å for N", "hse06_gap_eV": 2.01, "r2scan_rvv10_gap_without_spin_orbit_coupling_eV": 1.44, "spin_orbit_coupling_included": false, "bare_ionisation_energy_eV": 3.3, "bare_electron_affinity_eV": 1.3}, "film": {"formula": "CdZnTe2", "space_group": "P-4m2", "lattice_lengths_A": [4.431, 4.431, 6.381], "face": "(100)", "cells_in_the_ending": 1, "outer_planes_before_relaxing": "CdTe, ZnTe at 2.2 Å", "on_the_relaxed_bare_face": "each element's outermost atom lies at a depth of 0.0 Å for Te, 0.7 Å for Cd and 2.3 Å for Zn", "note": "The lattice lengths are the unstrained crystal's, and the bare levels the strained film's.", "hse06_gap_eV": 1.53, "r2scan_rvv10_gap_without_spin_orbit_coupling_eV": 1.36, "spin_orbit_coupling_included": true, "bare_ionisation_energy_eV": 5.3, "bare_electron_affinity_eV": 3.77}, "fit": "3 cells of CdZnTe₂(100) on 6 of Li₃N(10-10), with [011] along [0001], in 83.5 Å² and 252 atoms; the film is strained by +0.1% and −1.6% in the plane and +1.0% along its normal", "values": {"valence_offset_eV": -0.57, "conduction_offset_eV": -1.05, "work_of_separation_J_per_m2": 0.69, "shortest_distance_across_A": 2.19, "interface_dipole_eV": 1.42, "alignment": "staggered (type II), with the lower conduction edge in CdZnTe₂ and the higher valence edge in Li₃N"}, "standard_errors": {}, "definitions": {"valence_offset_eV": "The film's valence edge less the substrate's.", "conduction_offset_eV": "The film's conduction edge less the substrate's.", "work_of_separation_J_per_m2": "The energy to part the interface into two relaxed slabs, with the film still strained.", "shortest_distance_across_A": "The shortest distance between an atom of the substrate and one of the film.", "interface_dipole_eV": "How far joining raises the film's levels against the substrate's, from where a common vacuum level puts them."}, "search": ["the learned potential PET-MAD, with D3's dispersion, relaxed 32 placings of 2 pairs of endings, and has a work of separation of 0.85 J/m² for this one", "Li₃N ends, before relaxing and in one cell of its face, in Li, LiN at 1.0 Å, Li at 2.1 Å", "CdZnTe₂ ends, before relaxing and in one cell of its face, in CdTe, ZnTe at 2.2 Å", "CdZnTe₂'s indices are on its ordered cell's axes, and its (100) is the (110) face of its parent zincblende"], "other_endings": ["in the same DFT with CdZnTe₂ ending in ZnTe, CdTe at 2.2 Å, which ranks 0.45 J/m² behind: valence offset −1.28 eV, conduction offset −1.76 eV, dipole +0.83 eV and work of separation 0.24 J/m², with a bare ionisation energy of 5.41 eV for CdZnTe₂ and Te–Li nearest across (its joined cell's furthest atom, of Zn, moved 0.69 Å; less sure, for charge in r²SCAN's own bands)"], "bonding": "shortest distance across 2.19 Å (Cd–N, the film's atom first); contacts within 1.17 times their covalent radii and 0.7 Å of both atoms' shortest: Cd–N 2.4 per nm² at 2.19 Å, Te–Li 6.0 per nm² at 2.61–3.01 Å, Cd–Li 6.0 per nm² at 2.69–3.09 Å", "structure": {"cell_A": [[0.0, 7.706, 0.0], [-10.832, 0.0, 0.0], [0.0, 0.0, 60.48]], "symbols": "Li Li N Li Li Li N Li Li Li N Li Li Li N Li Li Li N Li Li Li N Li Li Li N Li Li Li N Li Li Li N Li Li Li N Li Li Li N Li Li Li N Li Li Li N Li Li Li N Li Li Li N Li Li Li N Li Li Li N Li Li Li N Li Li Li N Li Li Li N Li Li Li N Li Li Li N Li Li Li N Li Li Li N Li Li Li N Li Li Li N Li Li Li N Li Li Li N Li Li Li N Li Li Li N Li Li Li N Li Li Li N Li Li Li N Li Li Li N Li Li Li N Li Li Li N Li Li Li N Li Li Li N Li Li Li N Li Li Li N Li Li Li N Li Li Li N Li Li Li N Li Li Li N Li Li Li N Li Li Li N Li Li Li N Li Li Li N Li Zn Te Cd Te Zn Te Cd Te Zn Te Cd Te Zn Te Cd Te Zn Te Cd Te Zn Te Cd Te Zn Te Cd Te Zn Te Cd Te Zn Te Cd Te Zn Te Cd Te Zn Te Cd Te Zn Te Cd Te Zn Te Cd Te Zn Te Cd Te Zn Te Cd Te", "substrate_atoms": 192, "positions_from_the_learned_potential_A": [[-7.22, 1.92, 7.21], [-5.41, 7.71, 8.21], [-5.42, 1.92, 8.26], [-3.61, 1.92, 9.3], [-5.42, 1.93, 10.32], [-7.22, 0.0, 11.36], [-7.22, 1.93, 11.36], [-5.42, 1.93, 12.39], [-7.22, 1.93, 13.43], [-5.42, 0.0, 14.47], [-5.42, 1.93, 14.47], [-3.61, 1.93, 15.52], [-5.42, 1.93, 16.56], [-7.22, 0.0, 17.6], [-7.22, 1.93, 17.6], [-5.42, 1.93, 18.64], [-7.22, 1.93, 19.69], [-5.42, 0.0, 20.73], [-5.42, 1.93, 20.73], [-3.61, 1.93, 21.77], [-5.42, 1.93, 22.81], [-7.22, 0.0, 23.85], [-7.22, 1.93, 23.85], [-5.42, 1.93, 24.9], [-7.22, 1.93, 25.94], [-5.4, 7.7, 26.95], [-5.39, 1.92, 26.93], [-3.36, 1.88, 28.11], [-5.42, 1.91, 28.94], [-7.38, 7.69, 30.0], [-7.25, 1.86, 29.85], [-5.77, 1.72, 31.03], [-7.22, 5.78, 7.21], [-5.41, 3.85, 8.21], [-5.42, 5.78, 8.26], [-3.61, 5.78, 9.3], [-5.42, 5.78, 10.32], [-7.22, 3.85, 11.36], [-7.22, 5.78, 11.36], [-5.42, 5.78, 12.39], [-7.22, 5.78, 13.43], [-5.42, 3.85, 14.47], [-5.42, 5.78, 14.47], [-3.61, 5.78, 15.52], [-5.42, 5.78, 16.56], [-7.22, 3.85, 17.6], [-7.22, 5.78, 17.6], [-5.42, 5.78, 18.64], [-7.22, 5.78, 19.69], [-5.42, 3.85, 20.73], [-5.42, 5.78, 20.73], [-3.61, 5.78, 21.77], [-5.42, 5.78, 22.81], [-7.22, 3.85, 23.85], [-7.22, 5.78, 23.85], [-5.42, 5.78, 24.9], [-7.22, 5.78, 25.94], [-5.37, 3.85, 26.96], [-5.42, 5.78, 26.91], [-3.8, 5.84, 28.1], [-5.41, 5.84, 29.84], [-7.22, 3.78, 30.08], [-7.37, 5.76, 30.17], [-3.86, 5.62, 32.05], [-3.61, 1.92, 7.21], [-1.8, 7.71, 8.21], [-1.81, 1.92, 8.26], [-0.0, 1.92, 9.3], [-1.81, 1.93, 10.32], [-3.61, 0.0, 11.36], [-3.61, 1.93, 11.36], [-1.81, 1.93, 12.39], [-3.61, 1.93, 13.43], [-1.81, 0.0, 14.47], [-1.81, 1.93, 14.47], [-0.0, 1.93, 15.52], [-1.81, 1.93, 16.56], [-3.61, 0.0, 17.6], [-3.61, 1.93, 17.6], [-1.81, 1.93, 18.64], [-3.61, 1.93, 19.69], [-1.81, 0.0, 20.73], [-1.81, 1.93, 20.73], [-0.0, 1.93, 21.77], [-1.81, 1.93, 22.81], [-3.61, 0.0, 23.85], [-3.61, 1.93, 23.85], [-1.81, 1.93, 24.9], [-3.61, 1.93, 25.94], [-1.81, 0.02, 26.95], [-1.8, 1.94, 26.89], [-0.22, 1.99, 28.11], [-1.77, 1.99, 29.97], [-3.48, 7.68, 30.39], [-3.75, 1.95, 30.15], [-0.31, 2.12, 32.12], [-3.61, 5.78, 7.21], [-1.8, 3.85, 8.21], [-1.81, 5.78, 8.26], [-0.0, 5.78, 9.3], [-1.81, 5.78, 10.32], [-3.61, 3.85, 11.36], [-3.61, 5.78, 11.36], [-1.81, 5.78, 12.39], [-3.61, 5.78, 13.43], [-1.81, 3.85, 14.47], [-1.81, 5.78, 14.47], [-0.0, 5.78, 15.52], [-1.81, 5.78, 16.56], [-3.61, 3.85, 17.6], [-3.61, 5.78, 17.6], [-1.81, 5.78, 18.64], [-3.61, 5.78, 19.69], [-1.81, 3.85, 20.73], [-1.81, 5.78, 20.73], [-0.0, 5.78, 21.77], [-1.81, 5.78, 22.81], [-3.61, 3.85, 23.85], [-3.61, 5.78, 23.85], [-1.81, 5.78, 24.9], [-3.61, 5.78, 25.94], [-1.84, 3.87, 26.95], [-1.83, 5.8, 26.93], [-0.04, 5.87, 27.95], [-1.83, 5.76, 29.0], [-3.67, 3.87, 29.98], [-3.5, 5.74, 30.16], [-1.47, 5.84, 31.14], [-10.83, 1.92, 7.21], [-9.02, 7.71, 8.21], [-9.03, 1.92, 8.26], [-7.22, 1.92, 9.3], [-9.03, 1.93, 10.32], [-10.83, 0.0, 11.36], [-0.0, 1.93, 11.36], [-9.03, 1.93, 12.39], [-10.83, 1.93, 13.43], [-9.03, 0.0, 14.47], [-9.03, 1.93, 14.47], [-7.22, 1.93, 15.52], [-9.03, 1.93, 16.56], [-10.83, 0.0, 17.6], [-10.83, 1.93, 17.6], [-9.03, 1.93, 18.64], [-10.83, 1.93, 19.69], [-9.03, 0.0, 20.73], [-9.03, 1.93, 20.73], [-7.22, 1.93, 21.77], [-9.03, 1.93, 22.81], [-10.83, 0.0, 23.85], [-10.83, 1.93, 23.85], [-9.03, 1.93, 24.9], [-10.83, 1.93, 25.94], [-9.03, 0.01, 26.96], [-9.05, 1.93, 26.93], [-7.26, 1.9, 27.94], [-9.07, 1.94, 29.01], [-10.8, 0.08, 30.06], [-10.67, 1.99, 30.25], [-8.69, 2.02, 31.18], [-10.83, 5.78, 7.21], [-9.02, 3.85, 8.21], [-9.03, 5.78, 8.26], [-7.22, 5.78, 9.3], [-9.03, 5.78, 10.32], [-10.83, 3.85, 11.36], [-0.0, 5.78, 11.36], [-9.03, 5.78, 12.39], [-10.83, 5.78, 13.43], [-9.03, 3.85, 14.47], [-9.03, 5.78, 14.47], [-7.22, 5.78, 15.52], [-9.03, 5.78, 16.56], [-10.83, 3.85, 17.6], [-10.83, 5.78, 17.6], [-9.03, 5.78, 18.64], [-10.83, 5.78, 19.69], [-9.03, 3.85, 20.73], [-9.03, 5.78, 20.73], [-7.22, 5.78, 21.77], [-9.03, 5.78, 22.81], [-10.83, 3.85, 23.85], [-10.83, 5.78, 23.85], [-9.03, 5.78, 24.9], [-10.83, 5.78, 25.94], [-9.04, 3.85, 26.94], [-9.0, 5.79, 26.94], [-7.02, 5.75, 28.07], [-9.04, 5.74, 28.92], [-10.69, 3.94, 30.2], [-10.83, 5.88, 29.86], [-9.29, 5.92, 30.99], [-7.22, 0.86, 52.47], [-6.06, 6.36, 53.27], [-6.92, 5.12, 50.9], [-6.13, 2.42, 50.72], [-6.98, 1.19, 48.55], [-6.01, 6.43, 48.55], [-6.98, 5.05, 46.31], [-6.16, 2.36, 46.31], [-6.98, 1.19, 44.07], [-6.01, 6.43, 44.07], [-6.98, 5.05, 41.84], [-6.16, 2.36, 41.84], [-6.98, 1.19, 39.6], [-6.01, 6.43, 39.6], [-6.89, 5.19, 37.2], [-6.1, 2.49, 37.49], [-6.8, 1.38, 35.26], [-6.0, 6.61, 34.86], [-6.95, 5.53, 32.32], [-6.07, 2.94, 33.29], [-10.83, 3.43, 52.47], [-9.67, 1.23, 53.27], [-10.53, 7.69, 50.9], [-9.74, 4.99, 50.72], [-10.59, 3.76, 48.55], [-9.62, 1.29, 48.55], [-10.59, 7.62, 46.31], [-9.77, 4.93, 46.31], [-10.59, 3.76, 44.07], [-9.62, 1.29, 44.07], [-10.59, 7.62, 41.84], [-9.77, 4.93, 41.84], [-10.59, 3.76, 39.6], [-9.62, 1.29, 39.6], [-10.61, 7.56, 37.44], [-9.71, 4.92, 37.42], [-10.72, 3.65, 35.39], [-9.48, 1.27, 35.24], [-10.53, 7.0, 33.67], [-9.67, 4.49, 33.13], [-3.61, 5.99, 52.47], [-2.45, 3.79, 53.27], [-3.31, 2.56, 50.9], [-2.52, 7.56, 50.72], [-3.37, 6.33, 48.55], [-2.4, 3.86, 48.55], [-3.37, 2.48, 46.31], [-2.55, 7.5, 46.31], [-3.37, 6.33, 44.07], [-2.4, 3.86, 44.07], [-3.37, 2.48, 41.84], [-2.55, 7.5, 41.84], [-3.37, 6.33, 39.6], [-2.4, 3.86, 39.6], [-3.31, 2.54, 37.28], [-2.57, 7.52, 37.39], [-3.36, 6.28, 35.23], [-2.46, 3.79, 34.87], [-3.5, 2.38, 32.31], [-2.32, 7.63, 33.16]], "relaxed_positions_A": [[-7.22, 1.92, 7.21], [-5.41, 7.71, 8.21], [-5.42, 1.92, 8.26], [-3.61, 1.92, 9.3], [-5.42, 1.93, 10.32], [-7.22, 0.0, 11.36], [-7.22, 1.93, 11.36], [-5.42, 1.93, 12.39], [-7.22, 1.93, 13.43], [-5.42, 0.0, 14.47], [-5.42, 1.93, 14.47], [-3.61, 1.93, 15.52], [-5.42, 1.93, 16.56], [-7.22, 0.0, 17.6], [-7.22, 1.93, 17.6], [-5.42, 1.93, 18.64], [-7.22, 1.93, 19.69], [-5.42, 0.0, 20.73], [-5.42, 1.93, 20.73], [-3.61, 1.93, 21.77], [-5.42, 1.93, 22.81], [-7.22, 0.0, 23.85], [-7.22, 1.93, 23.85], [-5.42, 1.93, 24.9], [-7.22, 1.93, 25.94], [-5.4, 7.7, 26.96], [-5.4, 1.92, 26.97], [-3.42, 1.89, 28.09], [-5.44, 1.89, 28.98], [-7.37, 7.7, 30.08], [-7.28, 1.87, 29.9], [-5.81, 1.83, 31.1], [-7.22, 5.78, 7.21], [-5.41, 3.85, 8.21], [-5.42, 5.78, 8.26], [-3.61, 5.78, 9.3], [-5.42, 5.78, 10.32], [-7.22, 3.85, 11.36], [-7.22, 5.78, 11.36], [-5.42, 5.78, 12.39], [-7.22, 5.78, 13.43], [-5.42, 3.85, 14.47], [-5.42, 5.78, 14.47], [-3.61, 5.78, 15.52], [-5.42, 5.78, 16.56], [-7.22, 3.85, 17.6], [-7.22, 5.78, 17.6], [-5.42, 5.78, 18.64], [-7.22, 5.78, 19.69], [-5.42, 3.85, 20.73], [-5.42, 5.78, 20.73], [-3.61, 5.78, 21.77], [-5.42, 5.78, 22.81], [-7.22, 3.85, 23.85], [-7.22, 5.78, 23.85], [-5.42, 5.78, 24.9], [-7.22, 5.78, 25.94], [-5.39, 3.85, 26.98], [-5.42, 5.78, 26.95], [-3.78, 5.83, 28.09], [-5.41, 5.85, 29.8], [-7.26, 3.79, 30.01], [-7.38, 5.75, 30.22], [-3.88, 5.65, 32.05], [-3.61, 1.92, 7.21], [-1.8, 7.71, 8.21], [-1.81, 1.92, 8.26], [-0.0, 1.92, 9.3], [-1.81, 1.93, 10.32], [-3.61, 0.0, 11.36], [-3.61, 1.93, 11.36], [-1.81, 1.93, 12.39], [-3.61, 1.93, 13.43], [-1.81, 0.0, 14.47], [-1.81, 1.93, 14.47], [0.0, 1.93, 15.52], [-1.81, 1.93, 16.56], [-3.61, 0.0, 17.6], [-3.61, 1.93, 17.6], [-1.81, 1.93, 18.64], [-3.61, 1.93, 19.69], [-1.81, 0.0, 20.73], [-1.81, 1.93, 20.73], [0.0, 1.93, 21.77], [-1.81, 1.93, 22.81], [-3.61, 0.0, 23.85], [-3.61, 1.93, 23.85], [-1.81, 1.93, 24.9], [-3.61, 1.93, 25.94], [-1.82, 0.02, 26.97], [-1.81, 1.94, 26.94], [-0.19, 1.98, 28.09], [-1.78, 2.01, 29.85], [-3.5, 7.7, 30.38], [-3.76, 1.96, 30.17], [-0.36, 2.18, 32.1], [-3.61, 5.78, 7.21], [-1.8, 3.85, 8.21], [-1.81, 5.78, 8.26], [-0.0, 5.78, 9.3], [-1.81, 5.78, 10.32], [-3.61, 3.85, 11.36], [-3.61, 5.78, 11.36], [-1.81, 5.78, 12.39], [-3.61, 5.78, 13.43], [-1.81, 3.85, 14.47], [-1.81, 5.78, 14.47], [0.0, 5.78, 15.52], [-1.81, 5.78, 16.56], [-3.61, 3.85, 17.6], [-3.61, 5.78, 17.6], [-1.81, 5.78, 18.64], [-3.61, 5.78, 19.69], [-1.81, 3.85, 20.73], [-1.81, 5.78, 20.73], [0.0, 5.78, 21.77], [-1.81, 5.78, 22.81], [-3.61, 3.85, 23.85], [-3.61, 5.78, 23.85], [-1.81, 5.78, 24.9], [-3.61, 5.78, 25.94], [-1.83, 3.87, 26.97], [-1.83, 5.8, 26.96], [-0.03, 5.87, 27.97], [-1.83, 5.79, 29.01], [-3.67, 3.88, 29.99], [-3.49, 5.75, 30.18], [-1.52, 5.86, 31.15], [-10.83, 1.92, 7.21], [-9.02, 7.71, 8.21], [-9.03, 1.92, 8.26], [-7.22, 1.92, 9.3], [-9.03, 1.93, 10.32], [-10.83, 0.0, 11.36], [-0.0, 1.93, 11.36], [-9.03, 1.93, 12.39], [-10.83, 1.93, 13.43], [-9.03, 0.0, 14.47], [-9.03, 1.93, 14.47], [-7.22, 1.93, 15.52], [-9.03, 1.93, 16.56], [-10.83, 0.0, 17.6], [-10.83, 1.93, 17.6], [-9.03, 1.93, 18.64], [-10.83, 1.93, 19.69], [-9.03, 0.0, 20.73], [-9.03, 1.93, 20.73], [-7.22, 1.93, 21.77], [-9.03, 1.93, 22.81], [-10.83, 0.0, 23.85], [-10.83, 1.93, 23.85], [-9.03, 1.93, 24.9], [-10.83, 1.93, 25.94], [-9.04, 0.01, 26.96], [-9.06, 1.93, 26.95], [-7.26, 1.88, 27.96], [-9.07, 1.92, 29.0], [-10.81, 0.09, 30.1], [-10.69, 2.01, 30.25], [-8.77, 2.03, 31.16], [-10.83, 5.78, 7.21], [-9.02, 3.85, 8.21], [-9.03, 5.78, 8.26], [-7.22, 5.78, 9.3], [-9.03, 5.78, 10.32], [-10.83, 3.85, 11.36], [-0.0, 5.78, 11.36], [-9.03, 5.78, 12.39], [-10.83, 5.78, 13.43], [-9.03, 3.85, 14.47], [-9.03, 5.78, 14.47], [-7.22, 5.78, 15.52], [-9.03, 5.78, 16.56], [-10.83, 3.85, 17.6], [-10.83, 5.78, 17.6], [-9.03, 5.78, 18.64], [-10.83, 5.78, 19.69], [-9.03, 3.85, 20.73], [-9.03, 5.78, 20.73], [-7.22, 5.78, 21.77], [-9.03, 5.78, 22.81], [-10.83, 3.85, 23.85], [-10.83, 5.78, 23.85], [-9.03, 5.78, 24.9], [-10.83, 5.78, 25.94], [-9.04, 3.86, 26.96], [-9.0, 5.79, 26.97], [-7.05, 5.78, 28.06], [-9.05, 5.78, 28.95], [-10.72, 3.96, 30.17], [-10.83, 5.9, 29.91], [-9.28, 5.88, 31.03], [-7.21, 0.82, 52.55], [-6.06, 6.32, 53.35], [-6.92, 5.08, 50.98], [-6.12, 2.38, 50.8], [-6.97, 1.15, 48.63], [-6.01, 6.39, 48.63], [-6.97, 5.0, 46.39], [-6.15, 2.32, 46.39], [-6.97, 1.15, 44.16], [-6.01, 6.39, 44.16], [-6.97, 5.0, 41.92], [-6.15, 2.32, 41.92], [-6.97, 1.15, 39.68], [-6.01, 6.39, 39.68], [-6.86, 5.16, 37.26], [-6.1, 2.45, 37.57], [-6.78, 1.32, 35.34], [-5.99, 6.55, 34.93], [-6.91, 5.42, 32.33], [-5.94, 2.93, 33.46], [-10.82, 3.38, 52.55], [-9.67, 1.18, 53.35], [-10.53, 7.65, 50.98], [-9.73, 4.95, 50.8], [-10.58, 3.72, 48.63], [-9.62, 1.25, 48.63], [-10.58, 7.57, 46.39], [-9.76, 4.89, 46.39], [-10.58, 3.72, 44.16], [-9.62, 1.25, 44.16], [-10.58, 7.57, 41.92], [-9.76, 4.89, 41.92], [-10.58, 3.72, 39.68], [-9.62, 1.25, 39.68], [-10.59, 7.54, 37.48], [-9.68, 4.9, 37.53], [-10.68, 3.65, 35.49], [-9.47, 1.24, 35.29], [-10.52, 7.0, 33.64], [-9.62, 4.47, 33.23], [-3.6, 5.95, 52.55], [-2.45, 3.75, 53.35], [-3.31, 2.51, 50.98], [-2.51, 7.52, 50.8], [-3.36, 6.29, 48.63], [-2.4, 3.82, 48.63], [-3.36, 2.44, 46.39], [-2.54, 7.46, 46.39], [-3.36, 6.29, 44.16], [-2.4, 3.82, 44.16], [-3.36, 2.44, 41.92], [-2.54, 7.46, 41.92], [-3.36, 6.29, 39.68], [-2.4, 3.82, 39.68], [-3.31, 2.51, 37.33], [-2.55, 7.49, 37.49], [-3.35, 6.24, 35.33], [-2.41, 3.77, 34.98], [-3.46, 2.33, 32.31], [-2.34, 7.6, 33.28]], "largest_force_eV_per_A": 0.05}, "notes_on_the_results": {"warnings": ["The joined cell has rearranged, moving an atom of Li in Li₃N by 1.8 Å, and another search could end elsewhere."]}, "run_times": ["structure search with the learned potential PET-MAD and D3 (252 atoms): 610 s on 16 vCPUs (AMD EPYC).", "r²SCAN+rVV10 potentials and edges of a bulk crystal in our DFT code, 2 runs (4 atoms): 4 to 5 s each on 16 vCPUs (AMD EPYC).", "HSE06 band edges of a bulk crystal in our DFT code, 2 runs (4 atoms): 6 to 8 s each on 16 vCPUs (AMD EPYC).", "r²SCAN+rVV10 relaxation of a slab in our DFT code, 5 runs (60 to 252 atoms): 25 to 592 s each on 16 vCPUs (AMD EPYC, Intel Xeon).", "r²SCAN+rVV10 single point of a slab in our DFT code, 5 runs (60 to 252 atoms): 31 to 316 s each on 16 vCPUs (AMD EPYC)."]}